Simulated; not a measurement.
{"formula": "LaPdAu", "space_group": "P-62m", "property": "plasma frequency and Fermi velocity", "method": {"name": "r²SCAN", "program": "The DFT code and BoltzTraP2 26.3.1", "known_error": "In our tests on 28 metals, its plasma frequencies missed the measured ones by 13% in the median and were mostly too high, most of all in the magnets Fe and FeSn, at 1.7 and 2.6 times the measured."}, "notes": ["BoltzTraP2 interpolated the bands from 594 irreducible k-points. The sums over the Fermi surface are at 300 K, without spin–orbit coupling. The plasma frequency is Drude's, unscreened. All electrons are taken to have one mean free path λ, which isn't calculated. Correlations that make electrons heavier are left out."], "caution": "The crystal's structure or ground state is in some doubt; see the notes after the results.", "structure": {"cell": {"a": 7.786, "c": 3.862}, "sites": [["La", "3f", 0.3808, 0, 0], ["Pd", "1a", 0, 0, 0], ["Pd", "2d", "1/3", "2/3", 0.5], ["Au", "3g", 0.7265, 0, 0.5]], "relaxed_in": "r²SCAN", "starting_structure": "a guess, made by putting other elements into another crystal's structure, and relaxing or resizing it with learned potentials"}, "values": {"plasma_frequency_eV": 3.25, "rms_fermi_velocity_1e5_m_per_s": 4.3, "resistivity_times_mean_free_path_1e-16_ohm_m2": 21.8, "lowest_plasma_frequency_eV": 3.19, "highest_plasma_frequency_eV": 3.29, "resistivity_times_mean_free_path_along_best_axis_1e-16_ohm_m2": 19.9, "resistivity_times_mean_free_path_along_worst_axis_1e-16_ohm_m2": 26.8}, "ground_state": {"method": "r²SCAN", "program": "dft", "energy_above_hull_meV_per_atom": 0, "magnetic_order": "none"}, "notes_on_the_results": {"notes": ["The plasma frequency is 3.29 eV in the ab plane and 3.19 along c, with a root mean square of 3.25. On their own k-mesh, these sums have 0.49 states per eV and atom at the Fermi level.", "The resistivity times λ is 19.9 × 10⁻¹⁶ Ω m² in the ab plane and 26.8 along c, with a harmonic mean of 21.8.", "The remaining notes are on the crystal's structure and ground state.", "Learned potentials relaxed some other structures of this formula and put them higher, and DFT didn't calculate them, so one may still be lower."]}, "run_times": {"this_property": ["r²SCAN single point with band energies (9 atoms, 250 k-points, bands at 49 k-points): 34 s on 4 vCPUs (AMD EPYC).", "r²SCAN single point with band energies, 6 runs (9 atoms, 250 k-points): from 17 s (bands at 108 k-points) to 39 s (bands at 320 k-points) on 16 vCPUs (AMD EPYC), summing to 2.9 min.", "BoltzTraP2, band interpolation and Boltzmann transport, 4 runs (9 atoms): from 6 s (8 bands, 49 irreducible k-points) to 11 s (7 bands, 594 irreducible k-points) on 4 vCPUs (AMD EPYC), summing to 31 s.", "Together these used 51 vCPU-minutes."]}}